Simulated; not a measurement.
{"material": "Fm-3m NdSe(100) on Fm-3m SrS(100)", "family": "metals on semiconductors and insulators", "design": {"substrate": "SrS", "film": "NdSe", "fit": 1}, "method": "One abrupt interface between two stoichiometric slabs in vacuum, at 0 K, with the film strained to the substrate. Indices are on the axes of each space group's standard setting. Each crystal was relaxed beforehand in r²SCAN+rVV10 in VASP. The learned potential PET-MAD ranked its faces and endings, and with D3 chose the arrangement, and but for magnetic metals and some other magnets set the film's thinning and inner displacements and each slab's far face, which DFT holds as they are. r²SCAN+rVV10 in our DFT code (PAW, 480 eV, dipole correction) relaxed up to 6 Å on each side of the interface, and the same atoms of each slab alone, for up to three pairs of endings. The values are those of the pair with the highest work of separation less the cost of its two cuts, which is the potential's less what the bare slabs gain in DFT. Band edges are those of the unstrained bulk crystals in HSE06, plus any spin–orbit shift from r²SCAN in VASP, lined up by the atoms' potentials in each slab's middle, and followed to the interface along any field there.", "check_against_measurements": {"summary": "The barriers were compared with published measurements on 249 pairs, whatever face was measured and with a pair's two barriers related by its measured gap, and were 0.45 eV off for electrons and 0.53 for holes (root mean square), with the largest misses on wide gaps. Their differences between two substrates under one metal beat predicting none, though for electrons only narrowly without the gaps of over 5 eV, but those between two metals on one substrate didn't: they were 0.44 eV off against 0.38, though 70% of those measured at 0.2 eV or more had the right sign. The works were compared with those of 62 pairs, mostly from liquid drops on ceramics or glass and then raised by 28% (the median by which the solid metals' calculated surface energies exceed their liquids' measured surface tensions), and were 0.76 J/m² too high on average, most of all on nitrides, SiC and diamond, and their differences were worse than predicting none (1.04 against 0.54 J/m²). The dipole is unchecked. Where two metals' barriers were calculated to differ by 0.65 eV or more, the measured difference was typically a third of that, so a ranking of metals is the calculation's, and may not hold in real contacts. The 25 electron barriers that were calculated at 0.6 eV or less, with 1.5 eV or more for holes, were 0.5 eV too low on average. About a fifth of the library was added after this comparison: most of its magnets, ordered alloys and semimetals, every crystal of over 24 atoms, and those with Pr, Nd or a noble gas. Eleven electron barriers with those metals, seven of them Cr's, were then 0.77 eV off, or 0.43 without Cr on BN, which was 2.2 eV too low. Three more were stopped unfinished.", "properties": {"electron barrier": {"bar": "missed, with an error in a change of substrate of 0.63 eV, against a bar of 0.40 and 1.31 for predicting no change", "least_change_taken_as_resolved": "0.65 eV"}, "hole barrier": {"bar": "missed, with an error in a change of substrate of 0.80 eV, against a bar of 0.40 and 1.71 for predicting no change", "least_change_taken_as_resolved": "0.8 eV"}}, "failed": {"a barrier's change between two metals on one substrate": "an error of 0.44 eV, against a bar of 0.40 and 0.38 for predicting no change", "work of separation": "an error in a change of 1.04 J/m², against a bar of 0.45 and 0.54 for predicting no change"}}, "warnings": ["The 4f electrons of Nd are held in the core, as for a trivalent atom, by pslibrary's PAW files with an added f projector that was set by agreement with VASP.", "Nothing tests how far the two crystals would react in time, or whether this interface could be grown. Other faces, endings or oxygen contents can give very different values."], "caution": "Some of these results are doubtful; see the notes after them.", "substrate": {"formula": "SrS", "space_group": "Fm-3m", "lattice_lengths_A": [6.025, 6.025, 6.025], "face": "(100)", "cells_in_the_ending": 1, "outer_planes_before_relaxing": "SrS, SrS at 3.0 Å", "on_the_relaxed_bare_face": "each element's outermost atom lies at a depth of 0.0 Å for S and 0.0 Å for Sr", "hse06_gap_eV": 3.42, "r2scan_rvv10_gap_without_spin_orbit_coupling_eV": 2.86, "spin_orbit_coupling_included": true, "bare_ionisation_energy_eV": 5.1, "bare_electron_affinity_eV": 1.69}, "film": {"formula": "NdSe", "space_group": "Fm-3m", "lattice_lengths_A": [5.956, 5.956, 5.956], "face": "(100)", "cells_in_the_ending": 1, "outer_planes_before_relaxing": "NdSe, NdSe at 3.0 Å", "on_the_relaxed_bare_face": "each element's outermost atom lies at a depth of 0.0 Å for Se and 0.4 Å for Nd", "note": "The lattice lengths are the unstrained crystal's, and the bare levels the strained film's.", "bare_work_function_eV": 2.61}, "fit": "1 cell of NdSe(100) on 1 of SrS(100), with [01-1] along [011], in 18.1 Å² and 20 atoms; the film is strained by +1.1% and +1.1% in the plane and −0.1% along its normal", "values": {"electron_barrier_eV": 0.26, "hole_barrier_eV": 3.15, "work_of_separation_J_per_m2": 1.27, "shortest_distance_across_A": 2.97, "interface_dipole_eV": 0.66}, "standard_errors": {}, "definitions": {"electron_barrier_eV": "The substrate's conduction edge less the Fermi level.", "hole_barrier_eV": "The Fermi level less the substrate's valence edge.", "work_of_separation_J_per_m2": "The energy to part the interface into two relaxed slabs, with the film still strained.", "shortest_distance_across_A": "The shortest distance between an atom of the substrate and one of the film.", "interface_dipole_eV": "How far joining raises the film's levels against the substrate's, from where a common vacuum level puts them."}, "search": ["the learned potential PET-MAD, with D3's dispersion, relaxed 32 placings, and has a work of separation of 1.21 J/m² for this one", "SrS ends, before relaxing and in one cell of its face, in SrS, SrS at 3.0 Å", "NdSe ends, before relaxing and in one cell of its face, in NdSe, NdSe at 3.0 Å", "the potential has no spin, and was given La in place of Nd"], "other_endings": [], "bonding": "shortest distance across 2.97 Å (Nd–S, the film's atom first); contacts within 1.17 times their covalent radii and 0.7 Å of both atoms' shortest: Nd–S 5.5 per nm² at 2.97 Å, Se–Sr 5.5 per nm² at 3.02 Å", "structure": {"cell_A": [[4.26, 0.0, 0.0], [0.0, 4.26, 0.0], [0.0, 0.0, 40.96]], "symbols": "Sr S Sr S Sr S Sr S Sr S Sr S Nd Se Nd Se Nd Se Nd Se", "substrate_atoms": 12, "positions_from_the_learned_potential_A": [[2.13, 2.13, 6.85], [0.0, 0.0, 6.8], [0.0, 0.0, 9.79], [2.13, 2.13, 9.81], [2.13, 2.13, 12.81], [0.0, 0.0, 12.81], [0.0, 0.0, 15.82], [2.13, 2.13, 15.82], [2.13, 2.13, 18.8], [4.26, 4.26, 18.85], [0.0, 4.25, 21.8], [2.13, 2.12, 21.89], [4.26, 4.26, 33.85], [2.13, 2.13, 34.16], [2.13, 2.12, 30.99], [0.0, 4.25, 30.95], [4.26, 4.25, 27.94], [2.13, 2.12, 27.93], [2.12, 2.12, 24.91], [4.25, 4.25, 24.87]], "relaxed_positions_A": [[2.13, 2.13, 6.85], [0.0, 0.0, 6.8], [0.0, 0.0, 9.79], [2.13, 2.13, 9.81], [2.13, 2.13, 12.81], [0.0, 0.0, 12.81], [0.0, 0.0, 15.82], [2.13, 2.13, 15.82], [2.13, 2.13, 18.85], [4.26, 4.26, 18.84], [-0.0, 4.26, 21.82], [2.13, 2.13, 21.9], [4.26, 4.26, 33.65], [2.13, 2.13, 33.95], [2.13, 2.12, 30.78], [-0.0, 4.26, 30.74], [4.26, 4.26, 27.84], [2.13, 2.12, 27.81], [2.13, 2.13, 24.87], [4.26, 4.26, 24.84]], "largest_force_eV_per_A": 0.022}, "notes_on_the_results": {"known_limit": "Against measurements of liquid metals on crystals with a gap, this method's works of separation did worse than predicting no change. They are those of ideal, clean faces, and can be many times the measured ones, above all on diamond, SiC and nitrides. Our DFT code often warns that a k-mesh, which is shifted off Γ, lacks the crystal's symmetry. For 107 bulk crystals with that warning, the HSE06 gaps were within 0.1 eV of VASP's. Its effect on the slabs is untested. "}, "run_times": ["structure search with the learned potential PET-MAD and D3 (20 atoms): 68 s on 16 vCPUs (AMD EPYC).", "r²SCAN+rVV10 potentials and edges of a bulk crystal in our DFT code (2 atoms): 4 s on 16 vCPUs (AMD EPYC).", "HSE06 band edges of a bulk crystal in our DFT code (2 atoms): 4 s on 16 vCPUs (AMD EPYC).", "r²SCAN+rVV10 relaxation of a slab in our DFT code, 3 runs (8 to 20 atoms): 16 to 42 s each on 16 vCPUs (Intel Xeon).", "r²SCAN+rVV10 single point of a slab in our DFT code, 3 runs (8 to 20 atoms): 7 to 45 s each on 16 vCPUs (AMD EPYC, Intel Xeon)."]}